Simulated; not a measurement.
{"material": "P-3m1 Ge₂Sb₂Te₅(0001) on Pnma GeS(100)", "family": "junctions of semiconductors and insulators", "design": {"substrate": "GeS", "film": "Ge2Sb2Te5", "fit": 1}, "method": "One abrupt interface between two stoichiometric slabs in vacuum, at 0 K, with the film strained to the substrate. Indices are on the axes of each space group's standard setting. Each crystal was relaxed beforehand in r²SCAN+rVV10 in VASP. The learned potential PET-MAD ranked its faces and endings, and with D3 chose the arrangement, and but for magnetic metals and some other magnets set the film's thinning and inner displacements and each slab's far face, which DFT holds as they are. r²SCAN+rVV10 in our DFT code (PAW, 480 eV, dipole correction) relaxed up to 6 Å on each side of the interface, and the same atoms of each slab alone, for up to three pairs of endings. The values are those of the pair with the highest work of separation less the cost of its two cuts, which is the potential's less what the bare slabs gain in DFT. Band edges are those of the unstrained bulk crystals in HSE06, plus any spin–orbit shift from r²SCAN in VASP, lined up by the atoms' potentials in each slab's middle, and followed to the interface along any field there.", "check_against_measurements": {"summary": "The valence offsets were compared with published measurements on 103 pairs, whatever face was measured, and the conduction offsets on 40, many of them derived from measured gaps. They were 0.91 and 0.93 eV off (root mean square). Half of the valence offsets were within 0.38 eV, but 19 missed by over 1 eV, and the worst by 3.9 eV. Sorted afterwards, those with a face that is said to be made neutral by a partly filled plane, or with a warning of a field, did no better than predicting no change, and those with a gap of over 6 eV were about 1.2 eV off. The work and the dipole are unchecked. About a fifth of the library was added after this comparison: most of its magnets, ordered alloys and semimetals, every crystal of over 24 atoms, and those with Pr, Nd or a noble gas.", "properties": {"valence offset": {"bar": "missed, with a mean error in a change of 0.92 eV, against a bar of 0.35 and 1.76 for predicting no change", "least_change_taken_as_resolved": "0.95 eV"}, "conduction offset": {"bar": "missed, with a mean error in a change of 0.70 eV, against a bar of 0.35 and 1.42 for predicting no change", "least_change_taken_as_resolved": "0.95 eV"}}}, "warnings": ["Spin–orbit coupling may close or invert Ge₂Sb₂Te₅'s gap, which these edges don't allow for, so they may be out by a few tenths of an eV.", "Ge₂Sb₂Te₅ is a small ordered cell, which stands for a crystal whose mixed atoms are usually disordered. Its gap and band edges may differ from a random one's by a few tenths of an eV.", "Nothing tests how far the two crystals would react in time, or whether this interface could be grown. Other faces, endings or oxygen contents can give very different values."], "substrate": {"formula": "GeS", "space_group": "Pnma", "lattice_lengths_A": [10.519, 3.602, 4.409], "face": "(100)", "cells_in_the_ending": 1, "outer_planes_before_relaxing": "GeS, GeS at 2.5 Å", "on_the_relaxed_bare_face": "each element's outermost atom lies at a depth of 0.0 Å for Ge and 0.3 Å for S", "hse06_gap_eV": 1.69, "r2scan_rvv10_gap_without_spin_orbit_coupling_eV": 1.3, "spin_orbit_coupling_included": true, "bare_ionisation_energy_eV": 5.16, "bare_electron_affinity_eV": 3.47}, "film": {"formula": "Ge2Sb2Te5", "space_group": "P-3m1", "lattice_lengths_A": [4.243, 4.243, 17.33], "face": "(0001)", "cells_in_the_ending": 1, "outer_planes_before_relaxing": "Te, Sb at 1.7 Å", "on_the_relaxed_bare_face": "each element's outermost atom lies at a depth of 0.0 Å for Te, 1.7 Å for Sb and 5.4 Å for Ge", "note": "The lattice lengths are the unstrained crystal's, and the bare levels the strained film's.", "hse06_gap_eV": 0.33, "r2scan_rvv10_gap_without_spin_orbit_coupling_eV": 0.37, "spin_orbit_coupling_included": true, "bare_ionisation_energy_eV": 4.78, "bare_electron_affinity_eV": 4.44}, "fit": "2 cells of Ge₂Sb₂Te₅(0001) on 2 of GeS(100), with [11-20] along [001], in 31.8 Å² and 76 atoms; the film is strained by +3.9% and −2.0% in the plane and −0.5% along its normal", "values": {"valence_offset_eV": 0.36, "conduction_offset_eV": -1.0, "work_of_separation_J_per_m2": 0.33, "shortest_distance_across_A": 3.65, "interface_dipole_eV": -0.02, "alignment": "straddling (type I), with the lower conduction edge in Ge₂Sb₂Te₅ and the higher valence edge in Ge₂Sb₂Te₅"}, "standard_errors": {}, "definitions": {"valence_offset_eV": "The film's valence edge less the substrate's.", "conduction_offset_eV": "The film's conduction edge less the substrate's.", "work_of_separation_J_per_m2": "The energy to part the interface into two relaxed slabs, with the film still strained.", "shortest_distance_across_A": "The shortest distance between an atom of the substrate and one of the film.", "interface_dipole_eV": "How far joining raises the film's levels against the substrate's, from where a common vacuum level puts them."}, "search": ["the learned potential PET-MAD, with D3's dispersion, relaxed 32 placings, and has a work of separation of 0.29 J/m² for this one", "GeS ends, before relaxing and in one cell of its face, in GeS, GeS at 2.5 Å", "Ge₂Sb₂Te₅ ends, before relaxing and in one cell of its face, in Te, Sb at 1.7 Å"], "other_endings": [], "bonding": "shortest distance across 3.65 Å (Te–S, the film's atom first); contacts within 1.17 times their covalent radii and 0.7 Å of both atoms' shortest: none", "structure": {"cell_A": [[0.0, 4.409, 0.0], [-7.204, 0.0, 0.0], [0.0, 0.0, 71.68]], "symbols": "Ge S S Ge Ge S S Ge Ge S S Ge Ge S S Ge Ge S S Ge Ge S S Ge Ge S S Ge Ge S S Ge Ge S S Ge Ge S S Ge Te Sb Te Ge Te Ge Te Sb Te Te Sb Te Ge Te Ge Te Sb Te Te Sb Te Ge Te Ge Te Sb Te Te Sb Te Ge Te Ge Te Sb Te", "substrate_atoms": 40, "positions_from_the_learned_potential_A": [[-0.9, 2.65, 6.57], [-2.7, 4.25, 6.88], [-0.9, 2.06, 8.91], [-2.7, 0.46, 9.21], [-0.9, 3.83, 11.93], [-2.7, 2.24, 12.23], [-0.9, 0.03, 14.3], [-2.7, 1.63, 14.59], [-0.9, 2.78, 17.19], [-2.7, 4.38, 17.49], [-0.9, 2.17, 19.56], [-2.7, 0.58, 19.85], [-0.9, 3.83, 22.45], [-2.7, 2.24, 22.75], [-0.9, 0.03, 24.82], [-2.7, 1.63, 25.11], [-0.9, 2.66, 27.81], [-2.7, 4.25, 28.13], [-0.9, 2.06, 30.15], [-2.69, 0.45, 30.48], [-4.5, 2.65, 6.57], [-6.3, 4.25, 6.88], [-4.5, 2.06, 8.91], [-6.3, 0.46, 9.21], [-4.5, 3.83, 11.93], [-6.3, 2.24, 12.23], [-4.5, 0.03, 14.3], [-6.3, 1.63, 14.59], [-4.5, 2.78, 17.19], [-6.3, 4.38, 17.49], [-4.5, 2.17, 19.56], [-6.3, 0.58, 19.85], [-4.5, 3.83, 22.45], [-6.3, 2.24, 22.75], [-4.5, 0.03, 24.82], [-6.3, 1.63, 25.11], [-4.5, 2.65, 27.85], [-6.29, 4.26, 28.12], [-4.5, 2.04, 30.2], [-6.31, 0.44, 30.48], [-5.94, 1.4, 65.11], [-7.1, 3.48, 63.42], [-4.64, 3.61, 61.42], [-5.78, 1.21, 59.76], [-6.97, 3.64, 58.04], [-4.57, 3.41, 56.33], [-5.75, 1.4, 54.68], [-6.93, 3.47, 52.66], [-4.5, 3.58, 50.98], [-5.83, 1.38, 47.89], [-7.01, 3.47, 46.2], [-4.59, 3.6, 44.18], [-5.78, 1.21, 42.52], [-6.97, 3.64, 40.8], [-4.57, 3.41, 39.09], [-5.7, 1.4, 37.43], [-6.83, 3.49, 35.42], [-4.39, 3.62, 33.73], [-2.34, 3.61, 65.11], [-3.5, 1.28, 63.42], [-1.03, 1.41, 61.42], [-2.17, 3.41, 59.76], [-3.36, 1.43, 58.04], [-0.97, 1.21, 56.33], [-2.14, 3.61, 54.68], [-3.33, 1.26, 52.66], [-0.89, 1.38, 50.98], [-2.23, 3.58, 47.89], [-3.41, 1.27, 46.2], [-0.98, 1.4, 44.18], [-2.17, 3.41, 42.52], [-3.36, 1.43, 40.8], [-0.97, 1.21, 39.09], [-2.1, 3.62, 37.42], [-3.24, 1.27, 35.43], [-0.79, 1.38, 33.75]], "relaxed_positions_A": [[-0.9, 2.65, 6.57], [-2.7, 4.25, 6.88], [-0.9, 2.06, 8.91], [-2.7, 0.46, 9.21], [-0.9, 3.83, 11.93], [-2.7, 2.24, 12.23], [-0.9, 0.03, 14.3], [-2.7, 1.63, 14.59], [-0.9, 2.78, 17.19], [-2.7, 4.38, 17.49], [-0.9, 2.17, 19.56], [-2.7, 0.58, 19.85], [-0.9, 3.83, 22.45], [-2.7, 2.24, 22.75], [-0.9, 0.03, 24.82], [-2.7, 1.63, 25.11], [-0.9, 2.68, 27.8], [-2.7, 4.27, 28.12], [-0.9, 2.08, 30.13], [-2.68, 0.47, 30.46], [-4.5, 2.65, 6.57], [-6.3, 4.25, 6.88], [-4.5, 2.06, 8.91], [-6.3, 0.46, 9.21], [-4.5, 3.83, 11.93], [-6.3, 2.24, 12.23], [-4.5, 0.03, 14.3], [-6.3, 1.63, 14.59], [-4.5, 2.78, 17.19], [-6.3, 4.38, 17.49], [-4.5, 2.17, 19.56], [-6.3, 0.58, 19.85], [-4.5, 3.83, 22.45], [-6.3, 2.24, 22.75], [-4.5, 0.03, 24.82], [-6.3, 1.63, 25.11], [-4.5, 2.67, 27.84], [-6.29, 4.27, 28.11], [-4.5, 2.05, 30.2], [-6.32, 0.46, 30.46], [-5.95, 1.37, 65.12], [-7.11, 3.45, 63.43], [-4.64, 3.58, 61.43], [-5.78, 1.18, 59.77], [-6.97, 3.6, 58.05], [-4.57, 3.38, 56.34], [-5.75, 1.37, 54.68], [-6.93, 3.43, 52.67], [-4.5, 3.55, 50.99], [-5.84, 1.34, 47.9], [-7.02, 3.44, 46.21], [-4.59, 3.57, 44.19], [-5.78, 1.18, 42.53], [-6.97, 3.6, 40.81], [-4.57, 3.38, 39.1], [-5.72, 1.41, 37.4], [-6.81, 3.48, 35.4], [-4.39, 3.63, 33.69], [-2.35, 3.58, 65.12], [-3.51, 1.24, 63.43], [-1.04, 1.38, 61.43], [-2.18, 3.38, 59.77], [-3.37, 1.4, 58.05], [-0.97, 1.18, 56.34], [-2.15, 3.57, 54.68], [-3.33, 1.23, 52.67], [-0.9, 1.34, 50.99], [-2.23, 3.55, 47.9], [-3.42, 1.23, 46.21], [-0.99, 1.36, 44.19], [-2.18, 3.38, 42.53], [-3.37, 1.4, 40.81], [-0.97, 1.18, 39.1], [-2.11, 3.63, 37.4], [-3.23, 1.25, 35.41], [-0.79, 1.4, 33.72]], "largest_force_eV_per_A": 0.025}, "run_times": ["structure search with the learned potential PET-MAD and D3 (76 atoms): 97 s on 16 vCPUs (Intel Xeon).", "r²SCAN+rVV10 potentials and edges of a bulk crystal in our DFT code, 2 runs (8 to 9 atoms): 6 to 9 s each on 16 vCPUs (AMD EPYC, Intel Xeon).", "HSE06 band edges of a bulk crystal in our DFT code, 2 runs (8 to 9 atoms): 6 to 17 s each on 16 vCPUs (AMD EPYC).", "r²SCAN+rVV10 relaxation of a slab in our DFT code, 3 runs (36 to 76 atoms): 35 to 195 s each on 16 vCPUs (AMD EPYC, Intel Xeon).", "r²SCAN+rVV10 single point of a slab in our DFT code, 3 runs (36 to 76 atoms): 33 to 155 s each on 16 vCPUs (AMD EPYC)."]}